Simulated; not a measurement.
{"material": "I4/mcm CsN₃(101) on P6₃mc ZnO(10-10)", "family": "junctions of semiconductors and insulators", "design": {"substrate": "ZnO", "film": "CsN3", "fit": 1}, "method": "One abrupt interface between two stoichiometric slabs in vacuum, at 0 K, with the film strained to the substrate. Indices are on the axes of each space group's standard setting. Each crystal was relaxed beforehand in r²SCAN+rVV10 in VASP. The learned potential PET-MAD ranked its faces and endings, and with D3 chose the arrangement, and but for magnetic metals and some other magnets set the film's thinning and inner displacements and each slab's far face, which DFT holds as they are. r²SCAN+rVV10 in our DFT code (PAW, 480 eV, dipole correction) relaxed up to 6 Å on each side of the interface, and the same atoms of each slab alone, for up to three pairs of endings. The values are those of the pair with the highest work of separation less the cost of its two cuts, which is the potential's less what the bare slabs gain in DFT. Band edges are those of the unstrained bulk crystals in HSE06, plus any spin–orbit shift from r²SCAN in VASP, lined up by the atoms' potentials in each slab's middle, and followed to the interface along any field there.", "check_against_measurements": {"summary": "The valence offsets were compared with published measurements on 103 pairs, whatever face was measured, and the conduction offsets on 40, many of them derived from measured gaps. They were 0.91 and 0.93 eV off (root mean square). Half of the valence offsets were within 0.38 eV, but 19 missed by over 1 eV, and the worst by 3.9 eV. Sorted afterwards, those with a face that is said to be made neutral by a partly filled plane, or with a warning of a field, did no better than predicting no change, and those with a gap of over 6 eV were about 1.2 eV off. The work and the dipole are unchecked. About a fifth of the library was added after this comparison: most of its magnets, ordered alloys and semimetals, every crystal of over 24 atoms, and those with Pr, Nd or a noble gas.", "properties": {"valence offset": {"bar": "missed, with a mean error in a change of 0.92 eV, against a bar of 0.35 and 1.76 for predicting no change", "least_change_taken_as_resolved": "0.95 eV"}, "conduction offset": {"bar": "missed, with a mean error in a change of 0.70 eV, against a bar of 0.35 and 1.42 for predicting no change", "least_change_taken_as_resolved": "0.95 eV"}}}, "known_limit": "Our DFT code often warns that a k-mesh, which is shifted off Γ, lacks the crystal's symmetry. For 107 bulk crystals with that warning, the HSE06 gaps were within 0.1 eV of VASP's. Its effect on the slabs is untested.", "warnings": ["Nothing tests how far the two crystals would react in time, or whether this interface could be grown. Other faces, endings or oxygen contents can give very different values."], "caution": "Some of these results are doubtful; see the notes after them.", "substrate": {"formula": "ZnO", "space_group": "P6_3mc", "lattice_lengths_A": [3.232, 3.232, 5.202], "face": "(10-10)", "cells_in_the_ending": 1, "outer_planes_before_relaxing": "ZnO, ZnO at 0.9 Å, ZnO at 2.8 Å", "on_the_relaxed_bare_face": "each element's outermost atom lies at a depth of 0.0 Å for O and 0.3 Å for Zn", "hse06_gap_eV": 2.52, "r2scan_rvv10_gap_without_spin_orbit_coupling_eV": 1.19, "spin_orbit_coupling_included": true, "bare_ionisation_energy_eV": 7.07, "bare_electron_affinity_eV": 4.55}, "film": {"formula": "CsN3", "space_group": "I4/mcm", "lattice_lengths_A": [6.496, 6.496, 7.977], "face": "(101)", "cells_in_the_ending": 2, "outer_planes_before_relaxing": "N, N at 0.6 Å, N at 1.3 Å, Cs₂ at 1.9 Å", "on_the_relaxed_bare_face": "each element's outermost atom lies at a depth of 0.0 Å for N and 0.5 Å for Cs", "note": "The lattice lengths are the unstrained crystal's, and the bare levels the strained film's.", "hse06_gap_eV": 5.4, "r2scan_rvv10_gap_without_spin_orbit_coupling_eV": 4.51, "spin_orbit_coupling_included": true, "bare_ionisation_energy_eV": 6.04, "bare_electron_affinity_eV": 0.64}, "fit": "2 cells of CsN₃(101) on 4 of ZnO(10-10), with [010] along [1-210], in 67.3 Å² and 192 atoms; the film is strained by +1.1% and −0.5% in the plane and +0.5% along its normal", "values": {"valence_offset_eV": -0.9, "conduction_offset_eV": 1.99, "work_of_separation_J_per_m2": 0.73, "shortest_distance_across_A": 2.13, "interface_dipole_eV": -1.93, "alignment": "straddling (type I), with the lower conduction edge in ZnO and the higher valence edge in ZnO"}, "standard_errors": {}, "definitions": {"valence_offset_eV": "The film's valence edge less the substrate's.", "conduction_offset_eV": "The film's conduction edge less the substrate's.", "work_of_separation_J_per_m2": "The energy to part the interface into two relaxed slabs, with the film still strained.", "shortest_distance_across_A": "The shortest distance between an atom of the substrate and one of the film.", "interface_dipole_eV": "How far joining raises the film's levels against the substrate's, from where a common vacuum level puts them."}, "search": ["the learned potential PET-MAD, with D3's dispersion, relaxed 32 placings of 2 pairs of endings, and has a work of separation of 0.72 J/m² for this one", "ZnO ends, before relaxing and in one cell of its face, in ZnO, ZnO at 0.9 Å, ZnO at 2.8 Å", "CsN₃(101) is made neutral by a partly filled outer plane, and ends, before relaxing and in 2 cells of its face, in N, N at 0.6 Å, N at 1.3 Å, Cs₂ at 1.9 Å"], "other_endings": ["in the same DFT with CsN₃ ending in Cs, N₂ at 0.6 Å, N₂ at 1.3 Å, N₂ at 1.9 Å, which ranks 0.04 J/m² behind: valence offset +0.16 eV, conduction offset +3.04 eV, dipole −1.66 eV and work of separation 0.68 J/m², with a bare ionisation energy of 5.25 eV for CsN₃ and N–Zn nearest across (its joined cell's furthest atom, of Cs, moved 1.69 Å; less sure, for a rearranged joined cell, a rearranged bare slab and a slab that may have changed form)"], "bonding": "shortest distance across 2.13 Å (N–Zn, the film's atom first); contacts within 1.17 times their covalent radii and 0.7 Å of both atoms' shortest: N–Zn 4.5 per nm² at 2.13–2.19 Å, Cs–O 5.9 per nm² at 2.94–3.03 Å, Cs–Zn 3.0 per nm² at 3.44–3.45 Å", "structure": {"cell_A": [[6.464, 0.0, 0.0], [0.0, 10.404, 0.0], [0.0, 0.0, 56.0]], "symbols": "Zn O Zn O Zn O Zn O Zn O Zn O Zn O Zn O Zn O Zn O Zn O Zn O Zn O Zn O Zn O Zn O Zn O Zn O Zn O Zn O Zn O Zn O Zn O Zn O Zn O Zn O Zn O Zn O Zn O Zn O Zn O Zn O Zn O Zn O Zn O Zn O Zn O Zn O Zn O Zn O Zn O Zn O Zn O Zn O Zn O Zn O Zn O Zn O Zn O Zn O Zn O Zn O Zn O Zn O Zn O Zn O Zn O Zn O Zn O Zn O Zn O Zn O Zn O Zn O N N N Cs Cs N N N N N N Cs Cs N N N N N N Cs Cs N N N N N N Cs Cs N N N N N N Cs Cs N N N N N N Cs Cs N N N N N N Cs Cs N N N N N N Cs Cs N N N", "substrate_atoms": 128, "positions_from_the_learned_potential_A": [[1.61, 10.23, 7.3], [1.61, 3.22, 6.98], [3.23, 2.61, 7.78], [3.23, 0.64, 7.9], [3.23, 10.4, 9.81], [3.23, 3.23, 9.73], [1.62, 2.62, 10.65], [1.61, 0.64, 10.68], [1.62, 0.0, 12.54], [1.62, 3.23, 12.54], [3.23, 2.6, 13.47], [3.23, 0.63, 13.47], [3.23, 0.0, 15.34], [3.23, 3.23, 15.34], [1.62, 2.6, 16.27], [1.62, 0.63, 16.27], [1.62, 0.0, 18.14], [1.62, 3.23, 18.14], [3.23, 2.6, 19.07], [3.23, 0.63, 19.07], [3.23, 0.0, 20.93], [3.23, 3.23, 20.93], [1.62, 2.6, 21.87], [1.62, 0.63, 21.87], [1.59, 0.0, 23.74], [1.59, 3.25, 23.73], [6.46, 2.58, 24.65], [6.45, 0.62, 24.68], [3.22, 0.05, 26.5], [3.22, 3.23, 26.49], [1.59, 2.51, 27.31], [1.61, 0.61, 27.41], [1.61, 5.03, 7.3], [1.61, 8.42, 6.98], [3.23, 7.81, 7.78], [3.23, 5.85, 7.9], [3.23, 5.19, 9.81], [3.23, 8.44, 9.73], [1.62, 7.83, 10.65], [1.61, 5.85, 10.68], [1.62, 5.2, 12.54], [1.62, 8.43, 12.54], [3.23, 7.8, 13.47], [3.23, 5.83, 13.47], [3.23, 5.2, 15.34], [3.23, 8.43, 15.34], [1.62, 7.8, 16.27], [1.62, 5.83, 16.27], [1.62, 5.2, 18.14], [1.62, 8.43, 18.14], [3.23, 7.8, 19.07], [3.23, 5.83, 19.07], [3.23, 5.2, 20.93], [3.23, 8.43, 20.93], [1.62, 7.8, 21.87], [1.62, 5.83, 21.87], [1.61, 5.22, 23.74], [1.6, 8.43, 23.75], [6.42, 7.82, 24.65], [6.46, 5.86, 24.64], [3.24, 5.21, 26.6], [3.24, 8.45, 26.53], [1.58, 7.68, 27.02], [1.61, 5.87, 27.41], [4.84, 10.23, 7.3], [4.84, 3.22, 6.98], [6.46, 2.61, 7.78], [6.46, 0.64, 7.9], [6.46, 10.4, 9.81], [6.46, 3.23, 9.73], [4.85, 2.62, 10.65], [4.85, 0.64, 10.68], [4.85, 0.0, 12.54], [4.85, 3.23, 12.54], [6.46, 2.6, 13.47], [6.46, 0.63, 13.47], [6.46, 0.0, 15.34], [6.46, 3.23, 15.34], [4.85, 2.6, 16.27], [4.85, 0.63, 16.27], [4.85, 0.0, 18.14], [4.85, 3.23, 18.14], [6.46, 2.6, 19.07], [6.46, 0.63, 19.07], [6.46, 0.0, 20.93], [6.46, 3.23, 20.93], [4.85, 2.6, 21.87], [4.85, 0.63, 21.87], [4.85, 0.02, 23.74], [4.86, 3.23, 23.72], [3.23, 2.61, 24.63], [3.22, 0.64, 24.61], [6.42, 0.04, 26.64], [0.01, 3.25, 26.52], [4.85, 2.53, 27.32], [4.79, 0.65, 27.43], [4.84, 5.03, 7.3], [4.84, 8.42, 6.98], [6.46, 7.81, 7.78], [6.46, 5.85, 7.9], [6.46, 5.19, 9.81], [6.46, 8.44, 9.73], [4.85, 7.83, 10.65], [4.85, 5.85, 10.68], [4.85, 5.2, 12.54], [4.85, 8.43, 12.54], [6.46, 7.8, 13.47], [6.46, 5.83, 13.47], [6.46, 5.2, 15.34], [6.46, 8.43, 15.34], [4.85, 7.8, 16.27], [4.85, 5.83, 16.27], [4.85, 5.2, 18.14], [4.85, 8.43, 18.14], [6.46, 7.8, 19.07], [6.46, 5.83, 19.07], [6.46, 5.2, 20.93], [6.46, 8.43, 20.93], [4.85, 7.8, 21.87], [4.85, 5.83, 21.87], [4.84, 5.21, 23.74], [4.84, 8.44, 23.72], [3.24, 7.8, 24.63], [3.23, 5.84, 24.66], [6.46, 5.23, 26.52], [6.37, 8.45, 26.56], [4.79, 7.73, 27.45], [4.86, 5.84, 27.43], [0.58, 2.97, 49.02], [6.34, 3.83, 48.66], [5.61, 4.68, 48.28], [6.36, 7.52, 47.75], [3.42, 2.52, 47.91], [5.62, 0.13, 46.94], [2.4, 5.68, 47.09], [0.01, 0.72, 46.37], [3.23, 6.1, 46.39], [0.87, 1.28, 45.8], [4.08, 6.53, 45.68], [3.23, 9.64, 45.16], [0.09, 4.39, 45.25], [0.78, 7.58, 44.67], [4.03, 2.36, 44.65], [3.21, 2.8, 43.93], [6.44, 8.01, 43.94], [2.41, 3.25, 43.19], [5.64, 8.45, 43.19], [3.14, 6.45, 42.51], [6.37, 1.25, 42.51], [2.58, 10.16, 42.28], [5.81, 4.96, 42.28], [3.26, 10.03, 41.32], [0.03, 4.83, 41.32], [3.94, 9.89, 40.36], [0.71, 4.69, 40.36], [0.15, 8.41, 40.14], [3.38, 3.21, 40.14], [4.1, 6.4, 39.45], [0.87, 1.2, 39.45], [0.02, 1.7, 38.79], [3.26, 6.9, 38.79], [5.64, 2.2, 38.13], [2.41, 7.4, 38.13], [6.37, 5.4, 37.45], [3.14, 0.2, 37.45], [5.81, 9.11, 37.21], [2.58, 3.91, 37.21], [0.03, 8.98, 36.26], [3.26, 3.78, 36.26], [0.71, 8.84, 35.3], [3.94, 3.64, 35.3], [3.38, 7.36, 35.08], [0.15, 2.16, 35.08], [0.96, 5.3, 34.36], [4.3, 10.3, 34.25], [3.38, 0.37, 33.68], [0.03, 5.69, 33.76], [2.46, 0.85, 33.12], [5.56, 6.08, 33.16], [3.19, 4.03, 32.39], [0.15, 8.91, 32.28], [2.86, 7.25, 31.06], [6.42, 3.07, 32.07], [3.7, 7.57, 30.33], [6.37, 2.08, 31.43], [4.58, 7.93, 29.62], [6.32, 1.08, 30.8], [0.08, 5.48, 29.95], [3.12, 0.29, 29.94], [4.4, 3.3, 29.3], [3.23, 3.32, 29.29], [2.06, 3.26, 29.29]], "relaxed_positions_A": [[1.61, 10.23, 7.3], [1.61, 3.22, 6.98], [3.23, 2.61, 7.78], [3.23, 0.64, 7.9], [3.23, 10.4, 9.81], [3.23, 3.23, 9.73], [1.62, 2.62, 10.65], [1.61, 0.64, 10.68], [1.62, 0.0, 12.54], [1.62, 3.23, 12.54], [3.23, 2.6, 13.47], [3.23, 0.63, 13.47], [3.23, 0.0, 15.34], [3.23, 3.23, 15.34], [1.62, 2.6, 16.27], [1.62, 0.63, 16.27], [1.62, 0.0, 18.14], [1.62, 3.23, 18.14], [3.23, 2.6, 19.07], [3.23, 0.63, 19.07], [3.23, 0.0, 20.93], [3.23, 3.23, 20.93], [1.62, 2.6, 21.87], [1.62, 0.63, 21.87], [1.58, 0.01, 23.74], [1.6, 3.24, 23.72], [6.46, 2.58, 24.64], [6.45, 0.62, 24.7], [3.22, 0.04, 26.49], [3.21, 3.22, 26.48], [1.59, 2.49, 27.29], [1.62, 0.6, 27.43], [1.61, 5.03, 7.3], [1.61, 8.42, 6.98], [3.23, 7.81, 7.78], [3.23, 5.85, 7.9], [3.23, 5.19, 9.81], [3.23, 8.44, 9.73], [1.62, 7.83, 10.65], [1.61, 5.85, 10.68], [1.62, 5.2, 12.54], [1.62, 8.43, 12.54], [3.23, 7.8, 13.47], [3.23, 5.83, 13.47], [3.23, 5.2, 15.34], [3.23, 8.43, 15.34], [1.62, 7.8, 16.27], [1.62, 5.83, 16.27], [1.62, 5.2, 18.14], [1.62, 8.43, 18.14], [3.23, 7.8, 19.07], [3.23, 5.83, 19.07], [3.23, 5.2, 20.93], [3.23, 8.43, 20.93], [1.62, 7.8, 21.87], [1.62, 5.83, 21.87], [1.61, 5.22, 23.74], [1.6, 8.43, 23.75], [6.42, 7.82, 24.65], [6.46, 5.86, 24.64], [3.23, 5.19, 26.6], [3.23, 8.45, 26.53], [1.59, 7.66, 27.03], [1.6, 5.84, 27.43], [4.84, 10.23, 7.3], [4.84, 3.22, 6.98], [6.46, 2.61, 7.78], [6.46, 0.64, 7.9], [6.46, 10.4, 9.81], [6.46, 3.23, 9.73], [4.85, 2.62, 10.65], [4.85, 0.64, 10.68], [4.85, 0.0, 12.54], [4.85, 3.23, 12.54], [6.46, 2.6, 13.47], [6.46, 0.63, 13.47], [6.46, 0.0, 15.34], [6.46, 3.23, 15.34], [4.85, 2.6, 16.27], [4.85, 0.63, 16.27], [4.85, 0.0, 18.14], [4.85, 3.23, 18.14], [6.46, 2.6, 19.07], [6.46, 0.63, 19.07], [6.46, 0.0, 20.93], [6.46, 3.23, 20.93], [4.85, 2.6, 21.87], [4.85, 0.63, 21.87], [4.85, 0.03, 23.74], [4.85, 3.24, 23.73], [3.22, 2.6, 24.61], [3.22, 0.64, 24.61], [6.42, 0.03, 26.65], [-0.01, 3.24, 26.53], [4.85, 2.52, 27.3], [4.78, 0.63, 27.44], [4.84, 5.03, 7.3], [4.84, 8.42, 6.98], [6.46, 7.81, 7.78], [6.46, 5.85, 7.9], [6.46, 5.19, 9.81], [6.46, 8.44, 9.73], [4.85, 7.83, 10.65], [4.85, 5.85, 10.68], [4.85, 5.2, 12.54], [4.85, 8.43, 12.54], [6.46, 7.8, 13.47], [6.46, 5.83, 13.47], [6.46, 5.2, 15.34], [6.46, 8.43, 15.34], [4.85, 7.8, 16.27], [4.85, 5.83, 16.27], [4.85, 5.2, 18.14], [4.85, 8.43, 18.14], [6.46, 7.8, 19.07], [6.46, 5.83, 19.07], [6.46, 5.2, 20.93], [6.46, 8.43, 20.93], [4.85, 7.8, 21.87], [4.85, 5.83, 21.87], [4.83, 5.21, 23.74], [4.83, 8.45, 23.72], [3.24, 7.79, 24.63], [3.22, 5.83, 24.67], [6.45, 5.22, 26.51], [6.38, 8.44, 26.57], [4.79, 7.69, 27.44], [4.86, 5.8, 27.42], [0.68, 2.91, 48.98], [6.45, 3.77, 48.62], [5.71, 4.62, 48.23], [6.47, 7.47, 47.71], [3.52, 2.46, 47.87], [5.72, 0.07, 46.89], [2.5, 5.63, 47.05], [0.11, 0.66, 46.33], [3.33, 6.05, 46.34], [0.97, 1.22, 45.76], [4.18, 6.47, 45.64], [3.34, 9.58, 45.12], [0.2, 4.33, 45.21], [0.89, 7.53, 44.63], [4.13, 2.31, 44.61], [3.32, 2.75, 43.88], [6.54, 7.95, 43.9], [2.51, 3.19, 43.15], [5.74, 8.4, 43.15], [3.24, 6.4, 42.47], [6.47, 1.2, 42.47], [2.68, 10.11, 42.23], [5.92, 4.91, 42.23], [3.36, 9.98, 41.28], [0.13, 4.77, 41.28], [4.04, 9.84, 40.32], [0.81, 4.64, 40.32], [0.25, 8.36, 40.1], [3.48, 3.16, 40.1], [4.2, 6.35, 39.41], [0.97, 1.14, 39.41], [0.13, 1.64, 38.74], [3.36, 6.84, 38.74], [5.74, 2.14, 38.09], [2.51, 7.34, 38.09], [6.47, 5.34, 37.41], [3.24, 0.14, 37.41], [5.92, 9.06, 37.17], [2.68, 3.85, 37.17], [0.13, 8.92, 36.21], [3.36, 3.72, 36.21], [0.81, 8.79, 35.26], [4.04, 3.58, 35.26], [3.48, 7.31, 35.03], [0.25, 2.1, 35.03], [1.03, 5.3, 34.35], [4.36, 10.27, 34.25], [3.44, 0.35, 33.68], [0.09, 5.69, 33.75], [2.53, 0.83, 33.12], [5.63, 6.09, 33.15], [3.22, 3.99, 32.36], [0.22, 8.9, 32.23], [2.88, 7.25, 30.94], [6.42, 3.1, 32.09], [3.74, 7.59, 30.23], [6.33, 2.09, 31.49], [4.63, 7.99, 29.54], [6.23, 1.08, 30.89], [0.06, 5.46, 29.94], [3.13, 0.29, 29.93], [4.39, 3.29, 29.3], [3.22, 3.31, 29.3], [2.04, 3.24, 29.29]], "largest_force_eV_per_A": 0.044}, "notes_on_the_results": {"warnings": ["In the slab of CsN₃, the elements' potentials have shifted from the bulk's by amounts that differ by 0.29 eV, and their mean places its edges.", "CsN₃'s bare levels, and so the dipole, are those of its partly filled plane, and may be far from a real surface's. So may the line-up, where the crystals hardly bond.", "The joined cell has rearranged, moving an atom of N in CsN₃ by 2.4 Å, and another search could end elsewhere.", "Alone, the slab of CsN₃ has rearranged, moving an atom of N by 1.4 Å. Its bare levels are that slab's, and the work is measured against it.", "In the joined cell, through much of the slab of CsN₃, some distances between neighbours have changed by about 0.5 Å beyond any strain, so it may no longer have the structure that is named."]}, "run_times": ["structure search with the learned potential PET-MAD and D3 (192 atoms): 694 s on 16 vCPUs (AMD EPYC).", "r²SCAN+rVV10 potentials and edges of a bulk crystal in our DFT code, 2 runs (4 to 8 atoms): 4 to 6 s each on 16 vCPUs (AMD EPYC).", "HSE06 band edges of a bulk crystal in our DFT code, 2 runs (4 to 8 atoms): 7 to 13 s each on 16 vCPUs (AMD EPYC, Intel Xeon).", "r²SCAN+rVV10 relaxation of a slab in our DFT code, 5 runs (64 to 192 atoms): 60 to 682 s each on 16 vCPUs (AMD EPYC).", "r²SCAN+rVV10 single point of a slab in our DFT code, 5 runs (64 to 192 atoms): 26 to 200 s each on 16 vCPUs (AMD EPYC)."]}